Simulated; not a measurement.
{"series": "Selective deposition: Mo(PhEt)₂ [bis(ethylbenzene)molybdenum] on a layer of each inhibitor on bare W(110)", "what_changes": "the inhibitor", "about": "These values are gathered from the members' own records, and the series may have further members that aren't given here. A pair of members is compared in the methods that have both. The methods disagree on it if two put it in opposite orders, each by more than any stated margin, and it's otherwise too close to tell if one is within that margin. Signs are counted likewise. A percentage is null where the mean size is within the margin. Agreement between methods doesn't show that they're right.", "quantities": [{"quantity": "the whole precursor's adsorption energy on the full layer, in eV", "methods_and_checks": ["Plane-wave PAW DFT on slabs in the DFT code. Learned potentials proposed the structures, r²SCAN+rVV10 converged them, and any other method is a single point on those. Energies have no zero-point terms. Each member has the fastest of its searched reactions, by transition-state theory at 250 °C and 10 Pa, so the sort can change along the series. A product can fall back until its by-product leaves, or until a further step uses it up, which is assumed to take a second. An H atom that splits off an arriving molecule on a metal is assumed not to return. The layer is one packing in a small periodic cell, on an ideal slab, and a missing molecule repeats in every cell. A real layer has a range of gaps, and boundaries and dirt, and can spread aside to make room. A co-reactant can also change it, as by hydrolysing a silane's remaining ligands. So these numbers don't say whether a real film grows. No barrier in a layer has been checked against a measurement. Forty cases on layers were searched again, from another seed and with twice the effort. In r²SCAN+rVV10, 76 bound states moved by 0.06 eV on average (5% of the binding), and three were lower by 0.2 to 0.9 eV. 126 reactions' tops moved by 0.15 eV (13% of their mean distance from the gas's level): 12 were lower by 0.2 to 1.3 eV, and 14 higher by 0.2 to 1.0. So the fastest rate at 250 °C moved over a hundredfold on 17 of 75 faces. Both searches share their potentials and their rules for sites, and can miss the same path. These are calculated steps on ideal slabs, and no forecast of whether or where a film grows, even where the methods agree. A rule that we built on such steps called 22 of 50 published cases of selective deposition rightly (44%), where always saying “no selectivity” gets 25."], "members": [{"member": "EtOH [ethanol]", "r²SCAN+rVV10": -0.73, "rev-vdW-DF2": -0.63, "optB88-vdW": -0.95}, {"member": "Hacac [acetylacetone (enol)]", "r²SCAN+rVV10": -0.76, "rev-vdW-DF2": -0.65, "optB88-vdW": -0.94}, {"member": "SiMe₂(NMe₂)₂ [bis(dimethylamino)dimethylsilane]", "r²SCAN+rVV10": -0.82, "rev-vdW-DF2": -0.68, "optB88-vdW": -0.98}, {"member": "SiMe₃(NMe₂) [(dimethylamino)trimethylsilane]", "r²SCAN+rVV10": -0.77, "rev-vdW-DF2": -0.68, "optB88-vdW": -1.0}, {"member": "aniline", "r²SCAN+rVV10": -0.99, "rev-vdW-DF2": -0.85, "optB88-vdW": -1.17}, {"member": "butanal", "r²SCAN+rVV10": -0.81, "rev-vdW-DF2": -0.67, "optB88-vdW": -1.02}, {"member": "hexyne [3-hexyne]", "r²SCAN+rVV10": -0.85, "rev-vdW-DF2": -0.76, "optB88-vdW": -1.08}]}, {"quantity": "the energy of the fastest reaction's top on the full layer, from the reactants, in eV", "methods_and_checks": ["Plane-wave PAW DFT on slabs in the DFT code. Learned potentials proposed the structures, r²SCAN+rVV10 converged them, and any other method is a single point on those. Energies have no zero-point terms. Each member has the fastest of its searched reactions, by transition-state theory at 250 °C and 10 Pa, so the sort can change along the series. A product can fall back until its by-product leaves, or until a further step uses it up, which is assumed to take a second. An H atom that splits off an arriving molecule on a metal is assumed not to return. The layer is one packing in a small periodic cell, on an ideal slab, and a missing molecule repeats in every cell. A real layer has a range of gaps, and boundaries and dirt, and can spread aside to make room. A co-reactant can also change it, as by hydrolysing a silane's remaining ligands. So these numbers don't say whether a real film grows. No barrier in a layer has been checked against a measurement. Forty cases on layers were searched again, from another seed and with twice the effort. In r²SCAN+rVV10, 76 bound states moved by 0.06 eV on average (5% of the binding), and three were lower by 0.2 to 0.9 eV. 126 reactions' tops moved by 0.15 eV (13% of their mean distance from the gas's level): 12 were lower by 0.2 to 1.3 eV, and 14 higher by 0.2 to 1.0. So the fastest rate at 250 °C moved over a hundredfold on 17 of 75 faces. Both searches share their potentials and their rules for sites, and can miss the same path. These are calculated steps on ideal slabs, and no forecast of whether or where a film grows, even where the methods agree. A rule that we built on such steps called 22 of 50 published cases of selective deposition rightly (44%), where always saying “no selectivity” gets 25."], "members": [{"member": "EtOH [ethanol]", "note": "Mo(PhEt)₂ → C₁₆H₁₉Mo* + H*, by C–H scission.", "r²SCAN+rVV10": 1.73, "rev-vdW-DF2": 2.01, "optB88-vdW": 1.76}, {"member": "Hacac [acetylacetone (enol)]", "note": "Mo(PhEt)₂ → C₁₆H₁₉Mo* + H*, by C–H scission.", "r²SCAN+rVV10": 1.06, "rev-vdW-DF2": 1.26, "optB88-vdW": 0.95}, {"member": "SiMe₂(NMe₂)₂ [bis(dimethylamino)dimethylsilane]", "note": "Mo(PhEt)₂ → C₁₆H₁₉Mo* + H*, by C–H scission. Somewhere on its path inhibitors have moved across the face, with no barrier calculated for that.", "r²SCAN+rVV10": 0.55, "rev-vdW-DF2": 0.71, "optB88-vdW": 0.52}, {"member": "aniline", "note": "Mo(PhEt)₂ → C₁₆H₁₉Mo* + H*, by C–H scission.", "r²SCAN+rVV10": 0.2, "rev-vdW-DF2": 0.42, "optB88-vdW": 0.28}, {"member": "butanal", "note": "Mo(PhEt)₂ → C₁₆H₁₉Mo* + H*, by C–H scission.", "r²SCAN+rVV10": 1.37, "rev-vdW-DF2": 1.58, "optB88-vdW": 1.34}, {"member": "hexyne [3-hexyne]", "note": "Mo(PhEt)₂ → C₁₆H₁₉Mo* + H*, by C–H scission.", "r²SCAN+rVV10": 1.2, "rev-vdW-DF2": 1.35, "optB88-vdW": 1.13}]}, {"quantity": "the whole precursor's adsorption energy on the layer with one molecule missing, in eV", "methods_and_checks": ["Plane-wave PAW DFT on slabs in the DFT code. Learned potentials proposed the structures, r²SCAN+rVV10 converged them, and any other method is a single point on those. Energies have no zero-point terms. Each member has the fastest of its searched reactions, by transition-state theory at 250 °C and 10 Pa, so the sort can change along the series. A product can fall back until its by-product leaves, or until a further step uses it up, which is assumed to take a second. An H atom that splits off an arriving molecule on a metal is assumed not to return. The layer is one packing in a small periodic cell, on an ideal slab, and a missing molecule repeats in every cell. A real layer has a range of gaps, and boundaries and dirt, and can spread aside to make room. A co-reactant can also change it, as by hydrolysing a silane's remaining ligands. So these numbers don't say whether a real film grows. No barrier in a layer has been checked against a measurement. Forty cases on layers were searched again, from another seed and with twice the effort. In r²SCAN+rVV10, 76 bound states moved by 0.06 eV on average (5% of the binding), and three were lower by 0.2 to 0.9 eV. 126 reactions' tops moved by 0.15 eV (13% of their mean distance from the gas's level): 12 were lower by 0.2 to 1.3 eV, and 14 higher by 0.2 to 1.0. So the fastest rate at 250 °C moved over a hundredfold on 17 of 75 faces. Both searches share their potentials and their rules for sites, and can miss the same path. These are calculated steps on ideal slabs, and no forecast of whether or where a film grows, even where the methods agree. A rule that we built on such steps called 22 of 50 published cases of selective deposition rightly (44%), where always saying “no selectivity” gets 25."], "members": [{"member": "EtOH [ethanol]", "r²SCAN+rVV10": -0.72, "rev-vdW-DF2": -0.61, "optB88-vdW": -0.91}, {"member": "Hacac [acetylacetone (enol)]", "r²SCAN+rVV10": -1.03, "rev-vdW-DF2": -0.7, "optB88-vdW": -0.81}, {"member": "SiMe₂(NMe₂)₂ [bis(dimethylamino)dimethylsilane]", "r²SCAN+rVV10": -3.01, "rev-vdW-DF2": -2.42, "optB88-vdW": -2.61}, {"member": "SiMe₃(NMe₂) [(dimethylamino)trimethylsilane]", "r²SCAN+rVV10": -2.43, "rev-vdW-DF2": -1.96, "optB88-vdW": -1.95}, {"member": "aniline", "r²SCAN+rVV10": -1.06, "rev-vdW-DF2": -0.91, "optB88-vdW": -1.2}, {"member": "butanal", "r²SCAN+rVV10": -1.12, "rev-vdW-DF2": -0.88, "optB88-vdW": -1.25}, {"member": "hexyne [3-hexyne]", "r²SCAN+rVV10": -1.06, "rev-vdW-DF2": -0.93, "optB88-vdW": -1.28}]}, {"quantity": "the energy of the fastest reaction's top on the layer with one molecule missing, from the reactants, in eV", "methods_and_checks": ["Plane-wave PAW DFT on slabs in the DFT code. Learned potentials proposed the structures, r²SCAN+rVV10 converged them, and any other method is a single point on those. Energies have no zero-point terms. Each member has the fastest of its searched reactions, by transition-state theory at 250 °C and 10 Pa, so the sort can change along the series. A product can fall back until its by-product leaves, or until a further step uses it up, which is assumed to take a second. An H atom that splits off an arriving molecule on a metal is assumed not to return. The layer is one packing in a small periodic cell, on an ideal slab, and a missing molecule repeats in every cell. A real layer has a range of gaps, and boundaries and dirt, and can spread aside to make room. A co-reactant can also change it, as by hydrolysing a silane's remaining ligands. So these numbers don't say whether a real film grows. No barrier in a layer has been checked against a measurement. Forty cases on layers were searched again, from another seed and with twice the effort. In r²SCAN+rVV10, 76 bound states moved by 0.06 eV on average (5% of the binding), and three were lower by 0.2 to 0.9 eV. 126 reactions' tops moved by 0.15 eV (13% of their mean distance from the gas's level): 12 were lower by 0.2 to 1.3 eV, and 14 higher by 0.2 to 1.0. So the fastest rate at 250 °C moved over a hundredfold on 17 of 75 faces. Both searches share their potentials and their rules for sites, and can miss the same path. These are calculated steps on ideal slabs, and no forecast of whether or where a film grows, even where the methods agree. A rule that we built on such steps called 22 of 50 published cases of selective deposition rightly (44%), where always saying “no selectivity” gets 25."], "members": [{"member": "EtOH [ethanol]", "note": "Mo(PhEt)₂ → C₁₆H₁₉Mo* + H*, by C–H scission. Somewhere on its path inhibitors have moved across the face, with no barrier calculated for that.", "r²SCAN+rVV10": 0.92, "rev-vdW-DF2": 1.14, "optB88-vdW": 0.92}, {"member": "Hacac [acetylacetone (enol)]", "note": "Mo(PhEt)₂ → C₁₆H₁₉Mo* + H*, by C–H scission.", "r²SCAN+rVV10": -0.99, "rev-vdW-DF2": -0.68, "optB88-vdW": -0.74}, {"member": "SiMe₂(NMe₂)₂ [bis(dimethylamino)dimethylsilane]", "note": "Mo(PhEt)₂ → C₁₆H₁₉Mo* + H*, by C–H scission.", "r²SCAN+rVV10": -2.48, "rev-vdW-DF2": -1.9, "optB88-vdW": -1.73}, {"member": "SiMe₃(NMe₂) [(dimethylamino)trimethylsilane]", "note": "Mo(PhEt)₂ → C₁₆H₁₉Mo* + H*, by C–H scission.", "r²SCAN+rVV10": -2.38, "rev-vdW-DF2": -1.91, "optB88-vdW": -1.87}, {"member": "aniline", "note": "Mo(PhEt)₂ → C₁₆H₁₉Mo* + H*, by C–H scission.", "r²SCAN+rVV10": -0.81, "rev-vdW-DF2": -0.51, "optB88-vdW": -0.56}, {"member": "butanal", "note": "Mo(PhEt)₂ → C₁₆H₁₉Mo* + H*, by C–H scission.", "r²SCAN+rVV10": -0.33, "rev-vdW-DF2": -0.15, "optB88-vdW": -0.45}, {"member": "hexyne [3-hexyne]", "note": "Mo(PhEt)₂ → C₁₆H₁₉Mo* + H*, by C–H scission.", "r²SCAN+rVV10": -0.2, "rev-vdW-DF2": -0.01, "optB88-vdW": -0.21}]}]}